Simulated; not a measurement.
{"formula": "Cs3MoSe3", "space_group": "C2/m", "property": "orbital make-up of the electronic states", "method": {"name": "r²SCAN+rVV10, with Löwdin's projections of the states", "program": "our DFT code", "known_error": "In our tests on 61 crystals, our DFT code and VASP agreed within 0.05 eV on a centre and 1 point on a share nine times in ten, but another choice of orbitals often changes a share by 10 to 60% of itself, and typically moves a centre by 0.1 eV, or by 0.3 for an early metal's d and 0.7 for a metal's p."}, "notes": ["Our DFT code projects the states on free atoms' orbitals, made orthogonal by Löwdin's method, and our own script averages over energy, so counts and shares are approximate.", "A shell's centre is the mean energy of the middle 80% of its filled states, over all its element's atoms, and its marks are the means around their 10% and 90% points. Its count includes its share of the bonds, so a formally empty shell has one too.", "Energies are from the valence-band top, and states are counted down to −17 eV. A shell may have gaps between its marks, so its centre is a mean and needn't be a level. Weight in a distant band can pull a mark far out, and the centre too.", "The shares of the highest filled and the lowest empty state are means over any states that are degenerate with them. Those within 0.3 eV can differ, since a flatter band nearby can outweigh that state.", "The rest of the states lies in shells that aren't named, such as most elements' outer s, or in no orbital, as between the atoms. Most metals' empty p shells aren't projected on, so their neighbours' counts and shares take in part of that weight.", "The empty d shell of Cs isn't projected on, so the other atoms' shares take in part of that weight.", "These states are calculated without spin–orbit coupling, which would split Cs 5p and Se 4p."], "caution": "The crystal's structure or ground state is in some doubt; see the notes after the results.", "values": {"filled_shells": {"Cs 5p": {"electrons_per_atom": 6.0, "centre_eV": -8.99, "lower_mark_eV": -9.3, "upper_mark_eV": -8.7}, "Mo 4d": {"electrons_per_atom": 5.0, "centre_eV": -2.38, "lower_mark_eV": -4.4, "upper_mark_eV": -0.3}, "Se 4p": {"electrons_per_atom": 5.0, "centre_eV": -2.18, "lower_mark_eV": -3.2, "upper_mark_eV": -0.9}}, "shares_within_0.3_eV_of_the_valence_band_top_percent": {"Se 4p": 56, "Mo 4d": 38, "the rest": 7}, "shares_within_0.3_eV_of_the_conduction_band_bottom_percent": {"Mo 4d": 55, "Se 4p": 28, "the rest": 17}, "shares_of_the_highest_filled_state_percent": {"Se 4p": 61, "Mo 4d": 34, "the rest": 5}, "shares_of_the_lowest_empty_state_percent": {"Mo 4d": 54, "Se 4p": 25, "the rest": 21}}, "structure": {"cell": {"a": 9.761, "b": 14.016, "c": 8.814, "beta": 117.09}, "sites": [["Cs", "4e", 0.25, 0.25, 0], ["Cs", "4h", 0, 0.1646, 0.5], ["Cs", "4i", 0.2719, 0, 0.3205], ["Mo", "4i", 0.4015, 0, 0.8663], ["Se", "4i", 0.156, 0, 0.8772], ["Se", "8j", 0.0854, 0.3578, 0.2856]], "relaxed_in": "r²SCAN+rVV10", "starting_structure": "a guess, made by putting other elements into another crystal's structure, and relaxing or resizing it with learned potentials"}, "ground_state": {"method": "r²SCAN+rVV10", "program": "our DFT code", "energy_above_hull_meV_per_atom": 18, "magnetic_order": "none"}, "notes_on_the_results": {"notes": ["The highest energy at which Cs 5p holds most of the states is −8.56 eV, and the next band begins 4.85 eV above that.", "The remaining notes are on the crystal's structure and ground state.", "At its size, the gap in r²SCAN+rVV10 is typically 20 to 40% too narrow, by our tests, and can be under half the real one."]}, "run_times": {"this_property": ["Our DFT code, r²SCAN+rVV10 single point with density of states (14 atoms, 4×4×4 k-mesh, 448-point k-mesh for the density of states): 93 s on 16 vCPUs (Intel Xeon)."]}}